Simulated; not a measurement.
{"material": "P-3m1 SnSe₂(0001) on F-43m AlAs(111)A", "family": "junctions of semiconductors and insulators", "design": {"substrate": "AlAs", "film": "SnSe2", "fit": 1}, "method": "One abrupt interface between two stoichiometric slabs in vacuum, at 0 K, with the film strained to the substrate. Indices are on the axes of each space group's standard setting. Each crystal was relaxed beforehand in r²SCAN+rVV10 in VASP. The learned potential PET-MAD ranked its faces and endings, and with D3 chose the arrangement, and but for magnetic metals and some other magnets set the film's thinning and inner displacements and each slab's far face, which DFT holds as they are. r²SCAN+rVV10 in our DFT code (PAW, 480 eV, dipole correction) relaxed up to 6 Å on each side of the interface, and the same atoms of each slab alone, for up to three pairs of endings. The values are those of the pair with the highest work of separation less the cost of its two cuts, which is the potential's less what the bare slabs gain in DFT. Band edges are those of the unstrained bulk crystals in HSE06, plus any spin–orbit shift from r²SCAN in VASP, lined up by the atoms' potentials in each slab's middle, and followed to the interface along any field there.", "check_against_measurements": {"summary": "The valence offsets were compared with published measurements on 103 pairs, whatever face was measured, and the conduction offsets on 40, many of them derived from measured gaps. They were 0.91 and 0.93 eV off (root mean square). Half of the valence offsets were within 0.38 eV, but 19 missed by over 1 eV, and the worst by 3.9 eV. Sorted afterwards, those with a face that is said to be made neutral by a partly filled plane, or with a warning of a field, did no better than predicting no change, and those with a gap of over 6 eV were about 1.2 eV off. The work and the dipole are unchecked. About a fifth of the library was added after this comparison: most of its magnets, ordered alloys and semimetals, every crystal of over 24 atoms, and those with Pr, Nd or a noble gas.", "properties": {"valence offset": {"bar": "missed, with a mean error in a change of 0.92 eV, against a bar of 0.35 and 1.76 for predicting no change", "least_change_taken_as_resolved": "0.95 eV"}, "conduction offset": {"bar": "missed, with a mean error in a change of 0.70 eV, against a bar of 0.35 and 1.42 for predicting no change", "least_change_taken_as_resolved": "0.95 eV"}}}, "known_limit": "Our DFT code often warns that a k-mesh, which is shifted off Γ, lacks the crystal's symmetry. For 107 bulk crystals with that warning, the HSE06 gaps were within 0.1 eV of VASP's. Its effect on the slabs is untested.", "warnings": ["Nothing tests how far the two crystals would react in time, or whether this interface could be grown. Other faces, endings or oxygen contents can give very different values."], "caution": "Some of these results are doubtful; see the notes after them.", "substrate": {"formula": "AlAs", "space_group": "F-43m", "lattice_lengths_A": [5.667, 5.667, 5.667], "face": "(111)A", "cells_in_the_ending": 4, "outer_planes_before_relaxing": "As, Al₄ at 2.5 Å", "on_the_relaxed_bare_face": "each element's outermost atom lies at a depth of 0.0 Å for As and 1.6 Å for Al", "hse06_gap_eV": 1.98, "r2scan_rvv10_gap_without_spin_orbit_coupling_eV": 1.76, "spin_orbit_coupling_included": true, "bare_ionisation_energy_eV": 6.04, "bare_electron_affinity_eV": 4.06}, "film": {"formula": "SnSe2", "space_group": "P-3m1", "lattice_lengths_A": [3.835, 3.835, 6.22], "face": "(0001)", "cells_in_the_ending": 1, "outer_planes_before_relaxing": "Se, Sn at 1.6 Å", "on_the_relaxed_bare_face": "each element's outermost atom lies at a depth of 0.0 Å for Se and 1.5 Å for Sn", "note": "The lattice lengths are the unstrained crystal's, and the bare levels the strained film's.", "hse06_gap_eV": 1.27, "r2scan_rvv10_gap_without_spin_orbit_coupling_eV": 0.89, "spin_orbit_coupling_included": true, "bare_ionisation_energy_eV": 6.6, "bare_electron_affinity_eV": 5.33}, "fit": "4 cells of SnSe₂(0001) on 4 of AlAs(111)A, with [2-1-10] along [10-1], in 55.6 Å² and 104 atoms; the film is strained by +4.5% and +4.5% in the plane and −4.7% along its normal", "values": {"valence_offset_eV": -0.1, "conduction_offset_eV": -0.81, "work_of_separation_J_per_m2": 1.22, "shortest_distance_across_A": 2.37, "interface_dipole_eV": 0.46, "alignment": "between types I and II, as the two valence edges are nearly level"}, "standard_errors": {}, "definitions": {"valence_offset_eV": "The film's valence edge less the substrate's.", "conduction_offset_eV": "The film's conduction edge less the substrate's.", "work_of_separation_J_per_m2": "The energy to part the interface into two relaxed slabs, with the film still strained.", "shortest_distance_across_A": "The shortest distance between an atom of the substrate and one of the film.", "interface_dipole_eV": "How far joining raises the film's levels against the substrate's, from where a common vacuum level puts them."}, "search": ["the learned potential PET-MAD, with D3's dispersion, relaxed 32 placings of 2 pairs of endings, and has a work of separation of 1.23 J/m² for this one", "AlAs(111)A is made neutral by a partly filled outer plane, and ends, before relaxing and in 4 cells of its face, in As, Al₄ at 2.5 Å", "SnSe₂ ends, before relaxing and in one cell of its face, in Se, Sn at 1.6 Å"], "other_endings": ["in the same DFT with AlAs ending in Al₃, As₄ at 0.8 Å, which ranks 0.32 J/m² behind: valence offset −0.86 eV, conduction offset −1.57 eV, dipole +0.72 eV and work of separation 0.73 J/m², with a bare ionisation energy of 5.02 eV for AlAs and Se–Al nearest across (its joined cell's furthest atom, of As, moved 0.32 Å; less sure, for next to no gap in the joined cell)"], "bonding": "shortest distance across 2.37 Å (Se–Al, the film's atom first); contacts within 1.17 times their covalent radii and 0.7 Å of both atoms' shortest: Se–Al 7.2 per nm² at 2.37–2.44 Å, Se–As 3.6 per nm² at 2.40–2.43 Å, Sn–As 1.8 per nm² at 2.63 Å", "structure": {"cell_A": [[8.015, 0.0, 0.0], [4.007, 6.941, 0.0], [0.0, 0.0, 57.6]], "symbols": "As As As Al Al Al Al As As As As Al Al Al Al As As As As Al Al Al Al As As As As Al Al Al Al As As As As Al Al Al Al As As As As Al Al Al Al As As As As Al Al Al Al As Se Sn Se Se Sn Se Se Sn Se Se Sn Se Se Sn Se Se Sn Se Se Sn Se Se Sn Se Se Sn Se Se Sn Se Se Sn Se Se Sn Se Se Sn Se Se Sn Se Se Sn Se Se Sn Se", "substrate_atoms": 56, "positions_from_the_learned_potential_A": [[4.05, 2.34, 6.66], [6.01, 5.73, 6.66], [7.97, 2.34, 6.66], [0.44, 0.26, 7.73], [2.0, 2.97, 7.73], [3.57, 0.25, 7.74], [6.01, 3.48, 7.71], [6.01, 3.47, 10.17], [8.03, 6.93, 10.14], [10.02, 3.5, 10.14], [12.0, 6.93, 10.14], [2.0, 1.16, 10.96], [4.02, 4.62, 10.96], [6.01, 1.18, 10.96], [8.0, 4.62, 10.96], [8.01, 4.63, 13.42], [6.01, 1.16, 13.42], [4.01, 4.63, 13.42], [2.0, 1.16, 13.42], [4.01, 2.31, 14.24], [6.01, 5.78, 14.24], [8.01, 2.31, 14.24], [10.02, 5.78, 14.24], [10.02, 5.78, 16.69], [8.01, 2.31, 16.69], [6.01, 5.78, 16.69], [4.01, 2.31, 16.69], [6.01, 3.47, 17.51], [4.01, 0.0, 17.51], [2.0, 3.47, 17.51], [8.01, 0.0, 17.51], [0.0, 0.0, 19.96], [2.0, 3.47, 19.96], [4.01, 0.0, 19.96], [6.01, 3.47, 19.96], [8.01, 4.63, 20.78], [6.01, 1.16, 20.78], [4.01, 4.63, 20.78], [2.0, 1.16, 20.78], [2.0, 1.16, 23.24], [4.01, 4.63, 23.24], [6.01, 1.16, 23.24], [8.01, 4.63, 23.24], [10.02, 5.78, 24.03], [8.02, 2.32, 24.03], [6.01, 5.79, 24.05], [4.0, 2.32, 24.05], [4.0, 2.31, 26.52], [5.98, 5.8, 26.54], [8.04, 2.33, 26.47], [10.01, 5.74, 26.47], [7.94, 0.04, 27.28], [10.02, 3.47, 27.4], [8.04, 6.93, 27.26], [6.03, 3.44, 27.25], [5.93, 5.82, 29.81], [6.01, 1.13, 50.94], [10.02, 5.76, 49.44], [4.01, 6.91, 47.92], [6.0, 1.14, 45.04], [10.01, 5.77, 43.52], [12.01, 6.92, 42.0], [6.0, 1.14, 39.11], [10.01, 5.77, 37.59], [12.01, 6.92, 36.07], [6.08, 1.1, 33.12], [10.05, 5.73, 31.63], [7.54, 0.26, 29.65], [2.0, 1.13, 50.94], [6.01, 5.76, 49.44], [8.02, 6.91, 47.92], [1.99, 1.14, 45.04], [6.0, 5.77, 43.52], [8.0, 6.92, 42.0], [1.99, 1.14, 39.11], [6.0, 5.77, 37.59], [8.0, 6.92, 36.07], [2.02, 1.24, 33.32], [5.99, 5.78, 32.46], [8.14, 6.84, 29.68], [4.01, 4.6, 50.94], [4.01, 2.28, 49.44], [6.02, 3.44, 47.92], [4.0, 4.61, 45.04], [4.0, 2.3, 43.52], [6.0, 3.45, 42.0], [4.0, 4.61, 39.11], [4.0, 2.3, 37.59], [6.0, 3.45, 36.07], [3.93, 4.55, 33.32], [4.05, 2.27, 31.59], [6.14, 3.39, 29.68], [8.01, 4.6, 50.94], [8.02, 2.28, 49.44], [2.01, 3.44, 47.92], [8.0, 4.61, 45.04], [8.0, 2.3, 43.52], [10.01, 3.45, 42.0], [8.0, 4.61, 39.11], [8.0, 2.3, 37.59], [10.01, 3.45, 36.07], [8.08, 4.58, 33.31], [8.06, 2.29, 31.64], [2.01, 3.45, 29.77]], "relaxed_positions_A": [[4.05, 2.34, 6.66], [6.01, 5.73, 6.66], [7.97, 2.34, 6.66], [0.44, 0.26, 7.73], [2.0, 2.97, 7.73], [3.57, 0.25, 7.74], [6.01, 3.48, 7.71], [6.01, 3.47, 10.17], [8.03, 6.93, 10.14], [10.02, 3.5, 10.14], [12.0, 6.93, 10.14], [2.0, 1.16, 10.96], [4.02, 4.62, 10.96], [6.01, 1.18, 10.96], [8.0, 4.62, 10.96], [8.01, 4.63, 13.42], [6.01, 1.16, 13.42], [4.01, 4.63, 13.42], [2.0, 1.16, 13.42], [4.01, 2.31, 14.24], [6.01, 5.78, 14.24], [8.01, 2.31, 14.24], [10.02, 5.78, 14.24], [10.02, 5.78, 16.69], [8.01, 2.31, 16.69], [6.01, 5.78, 16.69], [4.01, 2.31, 16.69], [6.01, 3.47, 17.51], [4.01, 0.0, 17.51], [2.0, 3.47, 17.51], [8.01, 0.0, 17.51], [0.0, 0.0, 19.96], [2.0, 3.47, 19.96], [4.01, 0.0, 19.96], [6.01, 3.47, 19.96], [8.01, 4.63, 20.78], [6.01, 1.16, 20.78], [4.01, 4.63, 20.78], [2.0, 1.16, 20.78], [2.0, 1.16, 23.24], [4.01, 4.63, 23.24], [6.01, 1.16, 23.24], [8.01, 4.63, 23.24], [10.02, 5.78, 24.04], [8.02, 2.32, 24.03], [6.01, 5.79, 24.07], [4.01, 2.32, 24.07], [4.0, 2.32, 26.54], [5.98, 5.81, 26.55], [8.04, 2.35, 26.46], [10.02, 5.75, 26.49], [7.94, 0.06, 27.31], [10.01, 3.47, 27.43], [8.05, 6.93, 27.28], [6.04, 3.46, 27.27], [5.9, 5.88, 29.86], [6.04, 1.11, 51.06], [10.05, 5.74, 49.55], [4.04, 6.89, 48.03], [6.02, 1.13, 45.16], [10.03, 5.75, 43.64], [12.04, 6.91, 42.12], [6.02, 1.13, 39.23], [10.03, 5.75, 37.71], [12.04, 6.91, 36.19], [6.2, 1.1, 33.22], [10.08, 5.72, 31.69], [7.36, 0.36, 29.6], [2.03, 1.11, 51.06], [6.04, 5.74, 49.55], [8.04, 6.89, 48.03], [2.02, 1.13, 45.16], [6.02, 5.75, 43.64], [8.03, 6.91, 42.12], [2.02, 1.13, 39.23], [6.02, 5.75, 37.71], [8.03, 6.91, 36.19], [2.02, 1.24, 33.3], [6.01, 5.75, 32.49], [8.13, 6.76, 29.69], [4.03, 4.58, 51.06], [4.03, 2.27, 49.55], [6.04, 3.42, 48.03], [4.02, 4.6, 45.16], [4.02, 2.28, 43.64], [6.02, 3.44, 42.12], [4.02, 4.6, 39.23], [4.02, 2.28, 37.71], [6.02, 3.44, 36.19], [3.97, 4.51, 33.39], [4.15, 2.23, 31.66], [6.19, 3.48, 29.7], [8.04, 4.58, 51.06], [8.04, 2.27, 49.55], [2.03, 3.42, 48.03], [8.03, 4.6, 45.16], [8.03, 2.28, 43.64], [10.03, 3.44, 42.12], [8.03, 4.6, 39.23], [8.03, 2.28, 37.71], [10.03, 3.44, 36.19], [8.08, 4.51, 33.34], [8.09, 2.28, 31.57], [2.09, 3.34, 29.79]], "largest_force_eV_per_A": 0.061}, "notes_on_the_results": {"warnings": ["Alone, the slab of AlAs has states deep in its gap, as a face that isn't fully reconstructed does. Its bare levels, the dipole and the work may therefore be far from a real surface's, and so may the line-up where the crystals hardly bond.", "The joined cell has next to no gap in r²SCAN, so the offsets depend on how the states there are filled.", "The joined cell has rearranged, moving an atom of As in AlAs by 2.2 Å, and another search could end elsewhere.", "The crystals have begun to react or mix, and the values include that. These atoms have lost at least half of their shortest bonds to their own crystal, and are bonded to the other: 1 As of AlAs (from Al to Se) and 1 Sn of SnSe₂ (from Se to As).", "Alone, the slab of AlAs has rearranged, moving an atom of As by 2.4 Å. Its bare levels are that slab's, and the work is measured against it."]}, "run_times": ["structure search with the learned potential PET-MAD and D3 (104 atoms): 324 s on 16 vCPUs (Intel Xeon).", "r²SCAN+rVV10 potentials and edges of a bulk crystal in our DFT code, 2 runs (2 to 3 atoms): 4 to 5 s each on 16 vCPUs (AMD EPYC, Intel Xeon).", "HSE06 band edges of a bulk crystal in our DFT code, 2 runs (2 to 3 atoms): 6 s each on 16 vCPUs (AMD EPYC).", "r²SCAN+rVV10 relaxation of a slab in our DFT code, 5 runs (48 to 104 atoms): 28 to 183 s each on 16 vCPUs (AMD EPYC, Intel Xeon).", "r²SCAN+rVV10 single point of a slab in our DFT code, 5 runs (48 to 104 atoms): 33 to 243 s each on 16 vCPUs (AMD EPYC)."]}